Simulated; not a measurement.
{"series": "Adsorption of NH3 on F-ended (0001) faces of semiconductors", "what_changes": "the compound", "about": "These values are gathered from the members' own records, and the series may have further members that aren't given here. A pair of members is compared in the methods that have both. The methods disagree on it if two put it in opposite orders, each by more than any stated margin, and it's otherwise too close to tell if one is within that margin. Signs are counted likewise. A percentage is null where the mean size is within the margin. Agreement between methods doesn't show that they're right.", "quantities": [{"quantity": "adsorption energy, in eV", "methods_and_checks": ["Plane-wave PAW DFT, with one adsorbate in a periodic slab's cell. A learned potential proposed the poses, r²SCAN+rVV10 relaxed the best, and the other functionals took its lowest structure, which they relaxed again on metals and left as it was elsewhere, so another form may be lower in them. Each value is for the lowest structure found in which the adsorbate stays whole, counted from the clean slab and the free adsorbate, and is negative for binding. A member that reacted in every start, or in effect in its lowest structure, is missing. Reactions weren't searched for and no barrier was calculated, so a member with no remark on a lower product may be only metastable too. Members can also differ in their cell, as each one's coverage shows, and unlike surfaces in their slab's thickness and in how fully they're ended."], "members": [{"member": "AlN(0001), with three F for every four top Al atoms", "note": "1.0 per nm²; N bonded to the surface's Al at 1.95 Å, hydrogen-bonded, with 4 Al–F bonds of the slab opened; its class is unchecked against measurements", "r²SCAN+rVV10": -2.81, "rev-vdW-DF2": -2.52, "RPBE-D3": -2.62, "HSE06-D3": -2.85, "ωB97M-V": -2.65}, {"member": "GaN(0001), with three F for every four top Ga atoms", "note": "1.0 per nm²; N bonded to the surface's Ga at 1.98 Å, hydrogen-bonded, with 3 Ga–F bonds of the slab opened; its class is unchecked against measurements", "r²SCAN+rVV10": -2.56, "rev-vdW-DF2": -2.34, "RPBE-D3": -2.39, "HSE06-D3": -2.65, "ωB97M-V": -2.5}, {"member": "fluorinated wurtzite ZnO(0001), with 5.6 bridging F per nm²", "note": "0.9 per nm²; N bonded to the surface's Zn at 2.07 Å, hydrogen-bonded, with 3 Zn–F bonds of the slab opened; its class is unchecked against measurements", "r²SCAN+rVV10": -1.39, "rev-vdW-DF2": -1.27, "RPBE-D3": -1.29, "HSE06-D3": -1.34, "ωB97M-V": -1.31}], "agreement": {"margin": 0.05, "all methods": {"on_each_member's_sign": {"agree": 3, "disagree": 0}, "on_each_pair's_order": {"agree": 3, "disagree": 0}}, "rev-vdW-DF2 against r²SCAN+rVV10": {"on_each_member's_sign": {"agree": 3, "disagree": 0}, "on_each_pair's_order": {"agree": 3, "disagree": 0}, "mean_difference": 0.21, "mean_absolute_difference_as_percent_of_the_mean_size": 9.3, "mean_absolute_difference_in_changes_between_members_as_percent_of_their_mean_size": 12.0}, "RPBE-D3 against r²SCAN+rVV10": {"on_each_member's_sign": {"agree": 3, "disagree": 0}, "on_each_pair's_order": {"agree": 3, "disagree": 0}, "mean_difference": 0.153, "mean_absolute_difference_as_percent_of_the_mean_size": 6.8, "mean_absolute_difference_in_changes_between_members_as_percent_of_their_mean_size": 6.3}, "HSE06-D3 against r²SCAN+rVV10": {"on_each_member's_sign": {"agree": 3, "disagree": 0}, "on_each_pair's_order": {"agree": 3, "disagree": 0}, "mean_difference": -0.0267, "mean_absolute_difference_as_percent_of_the_mean_size": 2.7, "mean_absolute_difference_in_changes_between_members_as_percent_of_their_mean_size": 9.9}, "ωB97M-V against r²SCAN+rVV10": {"on_each_member's_sign": {"agree": 3, "disagree": 0}, "on_each_pair's_order": {"agree": 3, "disagree": 0}, "mean_difference": 0.1, "mean_absolute_difference_as_percent_of_the_mean_size": 4.4, "mean_absolute_difference_in_changes_between_members_as_percent_of_their_mean_size": 7.0}}}]}